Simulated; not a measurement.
{"series": "Adsorption of MoCl5 on H-ended (100) faces", "what_changes": "the semiconductor", "about": "These values are gathered from the members' own records, and the series may have further members that aren't given here. A pair of members is compared in the methods that have both. The methods disagree on it if two put it in opposite orders, each by more than any stated margin, and it's otherwise too close to tell if one is within that margin. Signs are counted likewise. A percentage is null where the mean size is within the margin. Agreement between methods doesn't show that they're right.", "quantities": [{"quantity": "adsorption energy, in eV", "methods_and_checks": ["Plane-wave PAW DFT, with one adsorbate in a periodic slab's cell. A learned potential proposed the poses, r²SCAN+rVV10 relaxed the best, and the other functionals took its lowest structure, which they relaxed again on metals and left as it was elsewhere, so another form may be lower in them. Each value is for the lowest structure found in which the adsorbate stays whole, counted from the clean slab and the free adsorbate, and is negative for binding. A member that reacted in every start, or in effect in its lowest structure, is missing. Reactions weren't searched for and no barrier was calculated, so a member with no remark on a lower product may be only metastable too. Members can also differ in their cell, as each one's coverage shows, and unlike surfaces in their slab's thickness and in how fully they're ended."], "members": [{"member": "diamond(100)-(2×1), with one H on each dimer atom", "note": "1.0 per nm²; no bond to the surface; on a denser k-mesh than usual; this state may have a partly filled band, so its energy may depend more than usual on the coverage; its class is unchecked against measurements; its own record has a doubt", "r²SCAN+rVV10": -0.75, "rev-vdW-DF2": -0.6, "RPBE-D3": -0.73}, {"member": "Si(100)-(2×1), with one H on each dimer atom", "note": "0.8 per nm²; Mo bonded to the surface's H at 1.96 Å; its class is unchecked against measurements; its own record has a doubt", "r²SCAN+rVV10": -0.74, "rev-vdW-DF2": -0.72, "RPBE-D3": -0.73, "HSE06-D3": -1.0}, {"member": "Si₀.₅Ge₀.₅(100)-(2×1), with one H on each dimer atom", "note": "0.8 per nm²; Mo bonded to the surface's Ge at 2.63 Å, with 1 Ge–Si bond of the slab opened, in effect an addition, in which a Ge–Si bond has opened and an H of the slab has moved to another atom; its class is unchecked against measurements", "r²SCAN+rVV10": -0.85, "rev-vdW-DF2": -0.79, "RPBE-D3": -0.76, "HSE06-D3": -1.24, "ωB97M-V": -1.21}, {"member": "Ge(100)-(2×1), with one H on each dimer atom", "note": "0.8 per nm²; Mo bonded to the surface's H at 1.96 Å; its class is unchecked against measurements; its own record has a doubt", "r²SCAN+rVV10": -0.92, "rev-vdW-DF2": -0.87, "RPBE-D3": -0.98, "HSE06-D3": -1.08}], "agreement": {"margin": 0.05, "all methods": {"on_each_member's_sign": {"agree": 4, "disagree": 0}, "on_each_pair's_order": {"agree": 2, "disagree": 1, "too_close_to_tell": 3}}, "rev-vdW-DF2 against r²SCAN+rVV10": {"on_each_member's_sign": {"agree": 4, "disagree": 0}, "on_each_pair's_order": {"agree": 5, "disagree": 0, "too_close_to_tell": 1}, "mean_difference": 0.07, "mean_absolute_difference_as_percent_of_the_mean_size": 8.6, "mean_absolute_difference_in_changes_between_members_as_percent_of_their_mean_size": 62.5}, "RPBE-D3 against r²SCAN+rVV10": {"on_each_member's_sign": {"agree": 4, "disagree": 0}, "on_each_pair's_order": {"agree": 3, "disagree": 0, "too_close_to_tell": 3}, "mean_difference": 0.015, "mean_absolute_difference_as_percent_of_the_mean_size": 5.5, "mean_absolute_difference_in_changes_between_members_as_percent_of_their_mean_size": 71.9}, "HSE06-D3 against r²SCAN+rVV10": {"on_each_member's_sign": {"agree": 3, "disagree": 0}, "on_each_pair's_order": {"agree": 2, "disagree": 1}, "mean_difference": -0.27, "mean_absolute_difference_as_percent_of_the_mean_size": 32.3, "mean_absolute_difference_in_changes_between_members_as_percent_of_their_mean_size": 127.8}}}]}